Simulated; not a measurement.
{"formula": "Y2Si9B36C", "space_group": "Cm", "property": "Bader charges", "method": {"name": "r²SCAN, with Bader's analysis of the density", "program": "our DFT code", "known_error": "In our tests on over 100 crystals, our DFT code's and VASP's mean charges of an element differed by 0.01 e in the median, and by about 0.3 e at most, in perchlorates, where our DFT code's match a calculation with all the electrons."}, "notes": ["Sites are numbered by element in the order of the structure's list, and are given only where an element's atoms differ by 0.05 e or more.", "A Bader charge is not an oxidation state: in a salt it's usually smaller, and in an alloy it also counts how the atoms share the space.", "Our own script averages the atoms' charges, and gives any maximum of the density on a bond between two like atoms of a non-metal or metalloid to those atoms.", "The remaining notes are on the crystal's structure and ground state.", "In an intermetallic compound, boride, carbide or silicide of a transition metal, the gap in r²SCAN can be too wide as well as too narrow."], "values": {"mean_charges_e": {"Y": 1.9, "Si": 1.15, "B": -0.32, "C": -2.49}, "charges_of_unlike_sites_e": {"Si1": 1.21, "Si2": -0.42, "Si3": -0.39, "Si4": 1.2, "Si5": 2.57, "Si6": 1.55, "Si7": 1.57, "B1": -0.62, "B2": 0.7, "B3": -0.64, "B4": -0.65, "B5": -0.73, "B6": 0.15, "B7": -0.11, "B8": -0.62, "B9": 0.67, "B10": -0.59, "B11": -0.11, "B12": -0.62, "B13": -0.66, "B14": -0.08, "B15": -0.55, "B16": -0.65, "B17": -0.6, "B18": -0.09, "B19": 0.1, "B20": -0.75}, "mean_basin_volumes_Å3": {"Y": 13.8, "Si": 13.0, "B": 9.1, "C": 14.6}}, "structure": {"cell": {"a": 12.477, "b": 10.099, "c": 7.993, "beta": 105.43}, "sites": [["Y", "4b", 0.0007, 0.2492, -0.0008], ["Si", "2a", 0.0134, 0, 0.8352], ["Si", "2a", 0.1779, 0, 0.0724], ["Si", "2a", 0.3191, 0, 0.9275], ["Si", "2a", 0.4868, 0, 0.1583], ["Si", "2a", 0.7955, 0, 0.4554], ["Si", "4b", 0.2121, 0.1946, 0.2446], ["Si", "4b", 0.2899, 0.1934, 0.7529], ["B", "2a", 0.6249, 0, 0.0536], ["B", "2a", 0.7328, 0, 0.7726], ["B", "2a", 0.7562, 0, 0.203], ["B", "2a", 0.872, 0, 0.9332], ["B", "4b", 0.0151, 0.1571, 0.6743], ["B", "4b", 0.0385, 0.0866, 0.4789], ["B", "4b", 0.0541, 0.3251, 0.6985], ["B", "4b", 0.0931, 0.2209, 0.376], ["B", "4b", 0.1035, 0.3709, 0.5159], ["B", "4b", 0.1328, 0.2069, 0.6053], ["B", "4b", 0.1397, 0.41, 0.8698], ["B", "4b", 0.215, 0.3552, 0.0794], ["B", "4b", 0.2833, 0.3567, 0.9081], ["B", "4b", 0.358, 0.4099, 0.1237], ["B", "4b", 0.3708, 0.1996, 0.3929], ["B", "4b", 0.4021, 0.3546, 0.4929], ["B", "4b", 0.4108, 0.214, 0.6248], ["B", "4b", 0.4472, 0.3216, 0.3019], ["B", "4b", 0.4631, 0.0837, 0.5218], ["B", "4b", 0.4901, 0.1515, 0.3272], ["C", "2a", 0.6836, 0, 0.564]], "relaxed_in": "r²SCAN", "starting_structure": "a guess, made by putting other elements into another crystal's structure, and relaxing or resizing it with learned potentials"}, "ground_state": {"method": "r²SCAN", "program": "our DFT code", "energy_above_hull_meV_per_atom": 0, "magnetic_order": "none"}, "run_times": {"this_property": ["Our DFT code, r²SCAN single point with Bader charges (48 atoms, 90 k-points): 43 s on 16 vCPUs (AMD EPYC)."]}}